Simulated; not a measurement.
{"formula": "Fr2PtH4", "space_group": "I4/mmm", "property": "relaxed structure and formation energy", "method": {"name": "r²SCAN+rVV10", "program": "dft", "known_error": "On compounds with a large volume per atom in our tests, it missed measured formation enthalpies by 0.06 eV per atom and volumes by 1.7% on average."}, "notes": ["A learned potential took the relaxation's first steps, and DFT finished it. No distortion of lower symmetry was looked for, except any that an order of spins or orbitals brings, so the crystal may be unstable against one.", "The values with spin–orbit coupling rest on a further run, with no atom moved. All the others leave it out.", "The hull is built from a list of measured and predicted phases of these elements, in the same method. Most of those were relaxed by a learned potential and then loosely by DFT, which in a few left the potential's cell as it was.", "The formation energy leaves out zero-point energy, which matters with so much hydrogen.", "The formation energy is relative to bcc Fr (a calculated form, as the solid has never been made), fcc Pt and H₂ molecules.", "Nearly all the compounds of Fr from which the hull is built are copies of like elements' compounds, so a missing competing phase is likelier than usual.", "Francium has no stable isotope, so this crystal is radioactive.", "The gap in r²SCAN+rVV10 is typically 20 to 30% too narrow, by our tests.", "With spin–orbit coupling a gap in r²SCAN+rVV10 is usually too narrow, so it needn't be nearer the real one than the gap without."], "structure": {"cell": {"a": 6.221, "c": 8.878}, "sites": [["Fr", "4d", 0, 0.5, 0.25], ["Pt", "2a", 0, 0, 0], ["H", "8h", 0.1875, 0.1875, 0]], "relaxed_in": "r²SCAN+rVV10", "before_relaxation": {"source": "a guess, made by putting other elements into another crystal's structure, with its cell estimated from like compounds, by learned potentials and a fit to DFT's volumes", "space_group": "I4/mmm", "cell": {"a": 6.431, "c": 8.613}, "sites": [["Fr", "4d", 0, 0.5, 0.25], ["Pt", "2a", 0, 0, 0], ["H", "8h", 0.1843, 0.1843, 0]]}}, "values": {"formation_energy_eV_per_atom": -0.43, "energy_above_hull_meV_per_atom": 6, "band_gap_eV": 2.44, "gap_is_direct": false, "least_direct_gap_eV": 2.73, "density_g_per_cm3": 6.24, "volume_Å3_per_atom": 24.54, "magnetic_order": "none", "formation_energy_with_spin_orbit_eV_per_atom": -0.427, "band_gap_with_spin_orbit_eV": 2.18, "least_direct_gap_with_spin_orbit_eV": 2.35, "dimensions_of_bonding": 3, "is_polar": false, "nearest_neighbours_Å": {"Pt–H": 1.65, "Fr–H": 3.17}, "neighbours": {"Fr": "8 H at 3.17 Å", "Pt": "4 H at 1.65 Å [PtH₄ square]", "H": "1 Pt at 1.65 Å and 4 Fr at 3.17 Å"}, "shortest_distances_of_other_pairs_Å": {"Fr–Pt": 3.82}, "lowest_mixture_of_other_formulas": [{"formula": "Fr2PtH6", "space_group": "Fm-3m", "share_of_atoms": 0.643, "formation_energy_eV_per_atom": -0.437, "structure_is_by_analogy": true}, {"formula": "Fr2PtH2", "space_group": "I4/mmm", "share_of_atoms": 0.357, "formation_energy_eV_per_atom": -0.345, "structure_is_by_analogy": true}], "energy_above_that_mixture_meV_per_atom": -26}, "notes_on_the_results": {"notes": ["The crystal lies 6 meV per atom above another structure of this formula, one built by analogy with a form of Cs₂PtH₄, in space group P4_2/mnm. That structure has a formation energy of −0.435 eV per atom and 24.4 Å³ per atom, and is listed with 14 atoms in its primitive cell. On its own mesh of k-points, that structure's gap is 3.5 eV in r²SCAN+rVV10.", "The relaxed crystal is itself among the listed phases, one built by analogy with a form of Na₂PtH₄.", "No moments survive from a start with parallel spins.", "The band gap is indirect, from the zone-boundary point k = (0.5, 0.5, 0.5) to a point near k = (0, 0, 0.69). The least direct gap lies at a point near k = (0, 0, 0.71). Here k is in the reciprocal axes of the conventional cell."]}, "run_times": {"relaxation_and_ground_state": ["The learned potential PET-MAD, first guess at the structure, which DFT may not use (7 atoms): 21 s on 4 vCPUs (AMD EPYC).", "r²SCAN+rVV10 single point, 3 runs (7 atoms): from 12 s (75 k-points) to 30 s (75 k-points, spin-polarised) on 4 vCPUs (Intel Xeon), summing to 57 s.", "r²SCAN+rVV10 relaxation (7 atoms, 75 k-points, 8 steps): 73 s on 4 vCPUs (Intel Xeon).", "r²SCAN+rVV10 single point with band energies, 3 runs (7 atoms, 75 k-points): from 12 s (bands at 20 k-points) to 18 s (bands at 61 k-points) on 4 vCPUs (Intel Xeon), summing to 45 s.", "r²SCAN+rVV10+SOC single point with band energies, 2 runs (7 atoms, 75 k-points): 24 s (bands at 12 k-points) and 44 s (with a search for the band edges over many further k-points) on 16 vCPUs (Intel Xeon).", "Together these used 31 vCPU-minutes."]}}